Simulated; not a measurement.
{"subject": "Segregation of Hf to the Σ11 (113)[1-10] symmetric tilt boundary of Ir (fcc)", "series": ["Guests at the Σ11 (113)[1-10] symmetric tilt boundary of Ir (fcc), in which the guest changes", "Hf at the grain boundaries of Ir (fcc), in which the boundary changes", "Hf at the Σ11 (113)[1-10] symmetric tilt boundary of fcc metals, in which the host changes"], "method": "Plane-wave PAW r²SCAN, at a cutoff of 570 eV, with no spin–orbit coupling, zero-point energy or entropy. The periodic cell has 154 sites and one guest for every 0.86 nm² of the boundary, 9.0 Å from its images. Its size is fixed, and its second boundary, whose atoms are held, is 12.9 Å away. The learned potential PET-MAD proposed forms at the boundary from 19 starts. r²SCAN relaxed 4 of those forms, mostly the likeliest to be lowest. The perfect crystal, in a cell of 108 sites, was searched likewise. The starts had the guest both on sites and in holes, and an atom that it replaces goes to the perfect crystal. A guest beside a vacancy wasn't tried, and a large one may lie lower there. Relaxations ran to 0.015 eV/Å, looser than the program's default, on 4 k-points with a Gaussian smearing of 0.25 eV. Each energy is a single point on 28 k-points, at a smearing of 0.15 eV, with a search for lower electronic states, extrapolated to no smearing. In those the program solves a few k-points and interpolates to the rest, which isn't its default, and the search's trials take a coarser mesh. The other cells' meshes are about as dense. The other methods are such single points on r²SCAN's lowest structures, scaled to their own volume of Ir: PBEsol (330 eV, lengths × 0.9959) and RPBE (330 eV, lengths × 1.011). Neighbours are an element's atoms up to 1.25 times as far as its nearest. A segregation energy is a form's energy less that of the guest's lowest form in the perfect crystal, so a negative one means that the boundary binds it. Whether the guest would dissolve or precipitate isn't tested.", "known_errors": "In our tests on 14 cases in metals, twice the area moved the lowest segregation energy by 0.04 eV on average (6% of the mean size, and at most 0.20 eV), and the change in the work of separation by 0.05 eV on average (5% of the mean size, and at most 0.39 eV). Harder searches on other potentials found a form over 0.05 eV lower, in the bulk or at the boundary, in none of 40 random cases, and on the faces in 1 of 40.", "lab_check": "This sort missed its lab check, of segregation energies in metals. Differences between guests' enthalpies in one metal were off by 0.43 eV, or 139% of their measured size. The median of three of our higher-energy boundaries stood for a polycrystal. Ours is the lowest site's energy at 0 K, while a measurement is made hot, and averages over many sites.", "clean_boundary": {"method": "r²SCAN", "crystal": "fcc", "sigma": 11, "disorientation_deg": 50.48, "energy_J_m2": 0.605, "excess_volume_A": 0.13, "work_of_separation_J_m2": 5.66, "roomiest_hole_radius_A": 2.08, "roomiest_hole_radius_in_the_bulk_A": 1.92, "repeat_in_coincidence_cells": 1, "found_by": "A search of 2,755 trials on interatomic potentials, ranked by the learned PET-MAD, varied the grains' slide, the boundary's number of atoms and its repeat, at the crystal's composition. r²SCAN relaxed the lowest candidates, and this is the lowest of those that ended soundly, or the simplest that ties with it."}, "in_the_perfect_crystal": [{"form": "in place of Ir", "r²SCAN": {"site_without_the_guest": {"neighbours": "12 Ir at a mean 2.72 Å", "Voronoi_volume_A3": 14.2}, "guest_to_neighbours_A": {"Ir": [2.74, 2.74, 2.74, 2.74, 2.74, 2.74, 2.74, 2.74, 2.74, 2.74, 2.74, 2.74]}, "guest_Voronoi_volume_A3": 14.6, "largest_move_of_the_host_A": 0.04, "guest_Bader_charge_e": 1.85}}], "at_the_boundary": [{"form": "in place of Ir, on the plane (the roomiest site)", "such_places_per_nm2": 8.16, "r²SCAN": {"site_without_the_guest": {"neighbours": "12 Ir at a mean 2.75 Å", "Voronoi_volume_A3": 15.0}, "guest_to_neighbours_A": {"Ir": [2.75, 2.76, 2.76, 2.76, 2.76, 2.76, 2.77, 2.77, 2.83, 2.83, 2.83, 2.84]}, "guest_Voronoi_volume_A3": 15.5, "largest_move_of_the_host_A": 0.06, "guest_Bader_charge_e": 1.88, "segregation_energy_eV": -0.31}}, {"form": "in place of Ir, 1.3 Å from the plane", "such_places_per_nm2": 16.32, "r²SCAN": {"site_without_the_guest": {"neighbours": "11 Ir at a mean 2.70 Å", "Voronoi_volume_A3": 14.6}, "guest_to_neighbours_A": {"Ir": [2.58, 2.73, 2.73, 2.73, 2.75, 2.75, 2.76, 2.76, 2.77, 2.78, 2.8]}, "guest_Voronoi_volume_A3": 15.2, "largest_move_of_the_host_A": 0.09, "guest_Bader_charge_e": 1.86, "segregation_energy_eV": -0.08}}, {"form": "in place of Ir, 2.3 Å from the plane", "such_places_per_nm2": 16.32, "r²SCAN": {"site_without_the_guest": {"neighbours": "12 Ir at a mean 2.72 Å", "Voronoi_volume_A3": 14.3}, "guest_to_neighbours_A": {"Ir": [2.7, 2.7, 2.7, 2.74, 2.74, 2.76, 2.77, 2.77, 2.77, 2.77, 2.78, 2.79]}, "guest_Voronoi_volume_A3": 14.7, "largest_move_of_the_host_A": 0.05, "guest_Bader_charge_e": 1.85, "segregation_energy_eV": -0.04}}, {"form": "in place of Ir, 3.6 Å from the plane (the tightest site)", "such_places_per_nm2": 16.32, "r²SCAN": {"site_without_the_guest": {"neighbours": "12 Ir at a mean 2.71 Å", "Voronoi_volume_A3": 14.1}, "guest_to_neighbours_A": {"Ir": [2.71, 2.71, 2.74, 2.74, 2.74, 2.75, 2.75, 2.75, 2.75, 2.76, 2.76, 2.76]}, "guest_Voronoi_volume_A3": 14.6, "largest_move_of_the_host_A": 0.06, "guest_Bader_charge_e": 1.85, "segregation_energy_eV": 0.07}}], "lowest_form": {"segregation_energy_eV": {"r²SCAN": -0.31, "PBEsol": -0.34, "RPBE": -0.32}, "agreement": "The methods agree on the sign. In r²SCAN, PBEsol and RPBE the boundary binds the guest. They span 0.03 eV, or 9% of the largest."}, "cohesion": {"method": "The cell is parted at the weakest cut that was found for the clean boundary (others may be as weak) by 13 Å of vacuum, with a dipole correction, and relaxed. The change in the work of separation is the guest's energy on the faces less that in its lowest form at the boundary (Rice and Wang's measure), so a positive one strengthens it and a negative one embrittles it. This is ideal brittle parting, with no plasticity, and it matters only as far as the guest gathers there. r²SCAN relaxed 3 of the potential's forms on the faces.", "lab_check": "This sort passed its lab check, of the sign of a guest's effect on cohesion in metals. Most of those measurements are loose, and the size of the change is unchecked.", "with_the_guest_in_its_lowest_form_on_or_just_under_either_face": {"form": "in place of Ir, 0.7 Å beneath the outermost plane of a face, though open to the vacuum", "r²SCAN": {"site_without_the_guest": {"neighbours": "10 Ir at a mean 2.71 Å"}, "guest_to_neighbours_A": {"Ir": [2.65, 2.65, 2.68, 2.78, 2.79, 2.82, 2.82, 2.9, 2.96, 2.97]}, "largest_move_of_the_host_A": 0.14, "guest_Bader_charge_e": 1.88, "change_in_work_function_eV": -0.11, "segregation_energy_eV": -0.32}, "change_in_work_of_separation_eV_per_guest": {"r²SCAN": -0.02, "PBEsol": -0.12, "RPBE": 0.01}, "at_this_coverage": {"r²SCAN": {"J_m2": 0.0, "percent_of_the_clean_work": -0.1}}, "agreement": "In PBEsol it lowers the work of separation of the boundary. In r²SCAN and RPBE the value is within 0.05 eV of zero. They span 0.13 eV, or 108% of the largest.", "on_another_form": "In PBEsol the change is that of another of r²SCAN's forms there, which lies lower in that method."}, "with_the_guest_left_where_that_cut_finds_it": {"form": "in place of Ir, 0.2 Å beyond the outermost plane of a face", "r²SCAN": {"site_without_the_guest": {"neighbours": "7 Ir at a mean 2.64 Å"}, "guest_to_neighbours_A": {"Ir": [2.66, 2.72, 2.72, 2.81, 2.81, 2.81, 2.81]}, "largest_move_of_the_host_A": 0.08, "guest_Bader_charge_e": 1.76, "change_in_work_function_eV": -0.48, "segregation_energy_eV": -0.26}, "change_in_work_of_separation_eV_per_guest": {"r²SCAN": 0.05, "PBEsol": -0.12, "RPBE": 0.1}, "at_this_coverage": {"r²SCAN": {"J_m2": 0.01, "percent_of_the_clean_work": 0.2}}, "agreement": "The methods disagree on the sign. In PBEsol it lowers the work of this parting, which isn't the easiest. In RPBE it raises the work of this parting, which isn't the easiest. In r²SCAN the value is within 0.05 eV of zero. They span 0.22 eV, or 183% of the largest."}}, "structure": {"about": "The lowest form at the boundary, relaxed in r²SCAN, in Å, from the guest outwards. The boundary is normal to z.", "cell": [[9.516, -4.509, 0.0], [0.0, 9.017, 0.0], [0.0, 0.0, 25.764]], "atoms": "Hf 0.00 0.00 0.00; Ir 1.37 -0.35 -2.37; Ir 1.37 -0.35 2.36; Ir -1.37 -0.35 2.36; Ir -1.37 -0.35 -2.36; Ir 0.00 -2.43 -1.30; Ir 0.00 -2.43 1.30; Ir -2.77 0.11 0.00; Ir 2.77 0.11 0.00; Ir -1.35 2.12 1.30; Ir 1.35 2.13 -1.30; Ir 1.35 2.13 1.30; Ir -1.36 2.13 -1.30; Ir 2.70 -2.38 -1.29; Ir 2.71 -2.38 1.29; Ir -2.70 -2.38 1.29; Ir -2.71 -2.38 -1.29; Ir 0.00 1.68 3.56; Ir 0.00 1.68 -3.56; Ir 1.36 -4.43 0.00; Ir 4.07 -0.34 -2.35; Ir 4.07 -0.34 2.35; Ir -4.08 -0.34 2.35; Ir -4.08 -0.34 -2.35; Ir 1.36 -2.81 3.56; Ir 1.36 -2.81 -3.57; Ir -1.36 -2.81 -3.57; Ir -1.36 -2.81 3.57; Ir 0.00 4.11 2.38; Ir 0.00 4.12 -2.38; Ir 0.00 -0.75 -4.70; Ir 0.00 -0.75 4.70; Ir 4.07 2.12 -1.29; Ir -4.08 2.12 1.29; Ir 4.08 2.12 1.29; Ir -4.08 2.12 -1.29; Ir -1.36 4.59 0.00; Ir 2.72 1.70 3.56; Ir 2.72 1.70 -3.56; Ir -2.72 1.70 3.56; Ir -2.72 1.70 -3.56; Ir 2.73 -0.76 4.73; Ir 2.74 -0.76 -4.73; Ir -2.74 -0.76 4.73; Ir -2.74 -0.75 -4.73; Ir -2.74 4.18 2.36; Ir -2.74 4.18 -2.36; Ir 4.04 -4.42 0.00; Ir 2.73 -4.83 -2.36; Ir 2.73 -4.83 2.36; Ir 4.07 -2.81 -3.56; Ir 4.07 -2.81 3.56; Ir -4.04 4.59 0.00; Ir 1.36 1.29 5.87; Ir 1.36 1.29 -5.87; Ir -1.36 1.29 5.87; Ir -1.36 1.29 -5.87; Ir 1.36 3.75 4.70; Ir 1.36 3.75 -4.70; Ir -1.36 3.75 4.70; Ir -1.36 3.75 -4.70; Ir 0.00 -3.22 -5.87; Ir 0.00 -3.22 5.87; Ir 2.71 -3.22 -5.88; Ir 2.72 -3.22 5.88; Ir -2.72 -3.22 5.88; Ir -2.72 -3.22 -5.88; Ir 1.36 -1.17 7.02; Ir -1.36 -1.17 7.02; Ir -1.36 -1.17 -7.02; Ir 1.36 -1.17 -7.03; Ir 4.08 1.29 -5.87; Ir 4.08 1.29 5.87; Ir -4.08 1.29 5.87; Ir -4.08 3.75 4.70; Ir -4.08 3.75 -4.70; Ir -4.08 1.29 -5.87; Ir 0.00 3.34 7.02; Ir 0.00 3.34 -7.02; Ir 4.08 -5.27 4.70; Ir 4.08 -5.26 -4.70; Ir 4.08 -1.17 -7.02; Ir -4.08 -1.17 7.02; Ir 4.08 -1.17 7.02; Ir -4.08 -1.17 -7.02; Ir -4.08 6.21 3.56; Ir -4.08 6.21 -3.56; Ir 0.00 0.87 8.19; Ir 0.00 0.88 -8.19; Ir -2.72 3.34 7.02; Ir -2.72 3.34 -7.02; Ir 2.71 0.88 -8.19; Ir 2.72 0.88 8.19; Ir -2.72 0.88 8.19; Ir -2.72 0.88 -8.19; Ir 1.36 -3.63 -8.19; Ir -1.36 -3.63 -8.19; Ir 1.36 -3.63 8.19; Ir -1.36 -3.63 8.19; Ir 2.72 -5.68 7.02; Ir 2.72 -5.68 -7.02; Ir 0.00 -1.58 9.33; Ir 0.00 -1.57 -9.33; Ir 2.72 -1.58 9.33; Ir 2.72 -1.57 -9.33; Ir 4.07 -3.63 -8.19; Ir -2.72 -1.58 9.33; Ir -2.72 -1.57 -9.33; Ir 4.08 -3.63 8.19; Ir -1.36 2.93 9.33; Ir 1.36 2.93 9.33; Ir 1.36 2.93 -9.33; Ir -1.36 2.93 -9.33; Ir -4.08 2.93 9.33; Ir -4.09 2.93 -9.33; Ir -4.08 5.38 8.19; Ir -4.08 5.39 -8.19; Ir 1.36 0.48 -10.54; Ir 1.36 0.47 10.54; Ir -1.36 0.48 -10.54; Ir -1.36 0.47 10.54; Ir 0.00 -4.03 10.54; Ir 0.00 -4.03 -10.54; Ir -4.08 0.47 -10.54; Ir 4.08 0.48 10.54; Ir 4.08 0.48 -10.54; Ir -4.08 0.48 10.54; Ir 2.72 -4.04 10.54; Ir 2.72 -4.03 -10.54; Ir 1.36 -1.99 -11.59; Ir 1.36 -1.99 11.59; Ir -1.36 -1.99 -11.59; Ir -1.36 -1.99 11.59; Ir 4.08 -6.08 -9.33; Ir 4.08 -6.08 9.33; Ir 0.00 2.52 -11.59; Ir 0.00 2.52 11.59; Ir -2.72 4.98 -10.54; Ir -2.72 4.98 10.54; Ir 2.72 2.52 -11.59; Ir 2.72 2.52 11.59; Ir -2.72 2.52 -11.59; Ir -2.72 2.52 11.59; Ir 4.08 -1.99 -11.59; Ir 4.08 -1.99 11.59; Ir -4.08 -1.99 -11.59; Ir -4.08 -1.99 11.59; Ir 0.00 0.04 -12.88; Ir 2.72 0.04 -12.88; Ir -2.72 0.04 -12.88; Ir 1.36 -4.47 -12.88; Ir -1.36 4.54 -12.88; Ir 4.08 -4.47 -12.88; Ir -4.08 4.55 -12.88"}, "run_times": ["relaxations with the learned potential PET-MAD, which propose the guest's sites, 3 runs (108 to 154 atoms): 83 to 262 s each on 16 vCPUs (AMD EPYC, Intel Xeon).", "r²SCAN relaxation, 4 runs (108 to 109 atoms): 135 to 774 s each on 8 vCPUs (AMD EPYC, AMD EPYC 9755).", "r²SCAN single point, with a search for lower electronic states, in the DFT code, 6 runs (108 to 154 atoms): 302 to 3,582 s each on 16 vCPUs (AMD EPYC, AMD EPYC 9755, Intel Xeon 6975P-C, Intel Xeon Platinum 8488C).", "PBEsol stresses of the perfect crystal, for its lattice, in the DFT code (1 atoms): 5 s on 16 vCPUs (AMD EPYC).", "PBEsol single point, with a search for lower electronic states, in the DFT code, 2 runs (108 atoms): 139 to 187 s each on 8 vCPUs (AMD EPYC, AMD EPYC 9755).", "RPBE stresses of the perfect crystal, for its lattice, in the DFT code (1 atoms): 5 s on 16 vCPUs (AMD EPYC).", "RPBE single point, with a search for lower electronic states, in the DFT code, 2 runs (108 atoms): 145 to 292 s each on 8 vCPUs (AMD EPYC, AMD EPYC 9755).", "r²SCAN relaxation, 6 runs (154 atoms): 14 to 26 s each on one H100.", "r²SCAN relaxation, 4 runs (154 atoms): 126 to 497 s each on 16 vCPUs (AMD EPYC, Intel Xeon 6975P-C, Intel Xeon Platinum 8488C).", "r²SCAN single point, with a search for lower electronic states, in the DFT code, 3 runs (154 atoms): 69 to 150 s each on one H100.", "PBEsol single point, with a search for lower electronic states, in the DFT code, 3 runs (154 atoms): 24 to 34 s each on one H100.", "PBEsol single point, with a search for lower electronic states, in the DFT code (154 atoms): 652 s on 16 vCPUs (AMD EPYC).", "RPBE single point, with a search for lower electronic states, in the DFT code, 3 runs (154 atoms): 25 to 39 s each on one H100.", "RPBE single point, with a search for lower electronic states, in the DFT code (154 atoms): 777 s on 16 vCPUs (AMD EPYC).", "r²SCAN relaxation (154 atoms): 16 s on one H200.", "r²SCAN single point, with a search for lower electronic states, in the DFT code (154 atoms): 114 s on one H200.", "PBEsol single point, with a search for lower electronic states, in the DFT code (154 atoms): 40 s on one H200.", "RPBE single point, with a search for lower electronic states, in the DFT code (154 atoms): 35 s on one H200."]}